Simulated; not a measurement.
{"property": "how strain changes a point defect's energies", "host": "wurtzite GaN", "formula": "GaN", "defect": "an interstitial Pt", "symbol": "Pt_i", "method": "Plane-wave PAW DFT, in a supercell of 300 sites with one k-point at Γ, Gaussian smearing of 0.01 eV and no symmetry, at 0 K and without vibrations, dispersion or spin–orbit coupling. Each charge starts from its own lowest site, structure and spin, which a search of many sites, rebonded shapes and random moves had found in r²SCAN and HSE06, without strain. HSE06 relaxed the atoms to 0.005 eV/Å without strain, and to 0.01 at each strain of the series. DD-r²SCAN and r²SCAN each moved the atoms again, without strain. Each method has its own lattice and elastic constants, and its cutoff's middle is 510 eV in HSE06, 570 eV in DD-r²SCAN and 570 eV in r²SCAN. DD-r²SCAN is a dielectric-dependent global hybrid on r²SCAN, whose 18.4% of exact exchange is the inverse of r²SCAN's optical permittivity. G₀W₀ gives only the slope of the host's gap, on r²SCAN's orbitals and lattice and among 6×6×2 k-points, and warned that its gap or screening isn't converged. Each relaxed cell was searched for lower electronic states, with an open shell's net spin held. A strained one starts from the unstrained structure and magnetic order, so another form may come lower under strain. Dipoles come from the stress less the perfect supercell's, averaged over the defect's own symmetry. Charged formation energies have Kumagai and Oba's correction, with r²SCAN's static permittivity and its slope in the strain. Their dipoles take the band edge's own slope, in place of the program's estimated offset.", "known_error": "Against measurements, and as a share of their mean size, HSE06 missed the volumes of 12 dopants in Si, Ge, GaAs and diamond by 20% on average, the pressure shifts of 16 levels in Si, Ge, GaAs and InP by 19%, and the traceless dipoles of 6 defects in Si and diamond by 26%, with every clear sign right. Most of those levels' shifts are largely the band's own. No other host was checked, and so no oxide or nitride.", "definitions": "Strain and stress are positive in tension. The conventional cell's a lies along x and its b in the plane of x and y, and tensors are listed as xx, yy, zz, yz, xz and xy. The elastic dipole is minus the formation energy's slope in the strain, with the atoms' chemical potentials fixed. The relaxation volume is that energy's slope in the pressure, where 1 Å³ is 6.24 meV/GPa. It's the crystal's change of volume at a fixed number of sites. An atom's listed neighbours are only its nearest, and may leave out bonds that are over about a tenth longer. A charged defect's values depend on where its electrons go, and have the Fermi level tied to the valence band's top unless they name the conduction band. Where a strain splits either edge, dipoles and slopes take its mean, while the series takes the highest valence state and the lowest conduction one. Under biaxial strain the crystal is a film on the named plane with a free face, and under uniaxial stress a bar along the named direction with free sides, both by linear elasticity. Slopes are for the printed orientation under each equivalent plane or direction. The series takes at each sign the one that lowers the energy most, as if the defect could turn. Each charge is oriented and turned by itself, so the difference of two charges' printed slopes needn't be a level's. The values hold only for the printed form and its copies under the host's symmetry. Any form on an unlike site or along an unlike bond (basal instead of along c, or the reverse) wasn't strained, though it can lie close in energy and have slopes of the other sign.", "notes": ["By the search it can also take the charge +4, at which it wasn't strained."], "host_crystal": {"space_group": "P6_3mc", "a_b_c_Å": {"HSE06": [3.185, 3.185, 5.178], "DD-r²SCAN": [3.171, 3.171, 5.157], "r²SCAN": [3.184, 3.184, 5.184]}, "volume_per_atom_Å3": {"HSE06": 11.37, "DD-r²SCAN": 11.23, "r²SCAN": 11.38}, "bulk_modulus_GPa": {"HSE06": 199, "DD-r²SCAN": 209, "r²SCAN": 196}, "elastic_constants_in_HSE06_GPa": {"C11": 368, "C12": 134, "C13": 96, "C33": 402, "C44": 101, "C66": 117}, "band_gap_eV": {"HSE06": 3.22, "DD-r²SCAN": 3.81, "r²SCAN": 2.37}, "gap_under_pressure_meV_per_GPa": {"HSE06": 38.6, "DD-r²SCAN": 37.6, "r²SCAN": 35.7, "G₀W₀": 46.2}, "dipole_to_add_per_unit_charge_for_the_conduction_band_in_HSE06_eV": [5.9, 5.9, 11.2, 0.0, 0.0, 0.0]}, "states": [{"charge": 2, "net_spin_μB": 0, "structure_in_HSE06": {"point_group_within_0.1_Å": "m", "in_words": "One Pt lies between the sites, with 1 N at 1.80 Å, 2 N at 2.17 Å and 2 Ga at 2.33 Å. One N has 1 Pt at 1.80 Å and 2 Ga at 1.89 to 1.98 Å, and lies 0.57 Å from a site of N, which in the perfect crystal has 4 neighbours at a mean 1.95 Å. The host's other largest moves are Ga by 0.57 Å, Ga by 0.57 Å and Ga by 0.37 Å.", "nearest_atoms_Å": ["N 0.00 0.89 -0.12", "Pt 0.00 -0.89 0.12", "Ga 0.00 2.48 0.90", "Ga 0.00 0.56 -2.07", "N 1.56 -2.39 0.22", "N -1.56 -2.39 0.22", "Ga 2.08 -0.61 1.13", "Ga -2.08 -0.61 1.13"]}, "Bader_charges_and_volumes_in_HSE06": "Pt +0.17 e and 16.7 Å³; N -1.11 e and 12.2 Å³; the perfect host's Ga +1.69 e and 9.1 Å³; the perfect host's N -1.69 e and 13.7 Å³", "elastic_dipole_eV": {"HSE06": [28.3, 29.0, 27.9, -3.0, 0.0, 0.0], "DD-r²SCAN": [29.4, 30.3, 28.9, -3.1, 0.0, 0.0], "r²SCAN": [28.8, 29.7, 28.5, -3.1, 0.0, 0.0]}, "relaxation_volume_Å3": {"HSE06": 22.9, "DD-r²SCAN": 22.7, "r²SCAN": 23.7}, "relaxation_volume_with_the_Fermi_level_at_the_conduction_band_Å3": {"HSE06": 35.3, "DD-r²SCAN": 34.7, "r²SCAN": 35.1}, "slopes_of_the_formation_energy": {"meV_per_%_of_biaxial_strain": {"(0 0 1)": {"HSE06": -439, "DD-r²SCAN": -457, "r²SCAN": -451}}, "meV_per_%_of_strain_under_uniaxial_stress": {"[1 0 0]": {"HSE06": -145, "DD-r²SCAN": -148, "r²SCAN": -147}, "[1 1 0], [0 1 0]": {"HSE06": -151, "DD-r²SCAN": -157, "r²SCAN": -155}}}}, {"charge": 1, "net_spin_μB": 1, "structure_in_HSE06": {"point_group_within_0.04_Å": "1", "in_words": "One Pt lies between the sites, with 2 N at 1.92 to 2.02 Å, 1 Ga at 2.23 Å and 4 Ga at 2.39 to 2.71 Å. One Ga has 2 N at 1.82 to 1.85 Å and 1 Pt at 2.23 Å, and lies 0.67 Å from a site of Ga, which in the perfect crystal has 4 neighbours at a mean 1.95 Å. The host's other largest moves are N by 0.50 Å, N by 0.33 Å and Ga by 0.30 Å. The largest moments, in μB, are 0.39 on N, 0.32 on Pt and 0.10 on N.", "nearest_atoms_Å": ["Ga -0.79 0.58 0.53", "Pt 0.79 -0.58 -0.53", "N -2.13 1.28 -0.48", "N -0.43 0.30 2.32", "N -0.43 -2.06 -0.68", "N 1.52 1.30 -0.58", "Ga 1.44 -2.74 0.28", "Ga 3.03 0.26 0.23", "Ga -0.38 -1.68 -2.62", "Ga 1.29 1.18 -2.53"]}, "Bader_charges_and_volumes_in_HSE06": "Pt -0.07 e and 17.2 Å³; Ga +1.46 e and 10.3 Å³", "elastic_dipole_eV": {"HSE06": [31.7, 27.7, 26.3, 1.5, -1.0, -2.7], "DD-r²SCAN": [30.2, 29.9, 26.7, 2.0, 1.3, -2.1], "r²SCAN": [32.0, 28.1, 26.3, 1.0, -1.8, -3.4]}, "relaxation_volume_Å3": {"HSE06": 23.0, "DD-r²SCAN": 22.2, "r²SCAN": 23.5}, "relaxation_volume_with_the_Fermi_level_at_the_conduction_band_Å3": {"HSE06": 29.2, "DD-r²SCAN": 28.2, "r²SCAN": 29.2}, "slopes_of_the_formation_energy": {"meV_per_%_of_biaxial_strain": {"(0 0 1)": {"HSE06": -468, "DD-r²SCAN": -471, "r²SCAN": -478}}, "meV_per_%_of_strain_under_uniaxial_stress": {"[1 0 0]": {"HSE06": -185, "DD-r²SCAN": -160, "r²SCAN": -187}, "[1 1 0]": {"HSE06": -115, "DD-r²SCAN": -133, "r²SCAN": -109}, "[0 1 0]": {"HSE06": -177, "DD-r²SCAN": -182, "r²SCAN": -187}}}}, {"charge": 0, "net_spin_μB": 0, "structure_in_HSE06": {"point_group_within_0.1_Å": "m", "in_words": "One Pt lies between the sites, with 2 N at 2.03 Å, 1 Ga at 2.19 Å and 4 Ga at 2.46 to 2.60 Å. One Ga has 2 N at 1.83 to 1.86 Å and 1 Pt at 2.19 Å, and lies 0.70 Å from a site of Ga, which in the perfect crystal has 4 neighbours at a mean 1.95 Å. The host's other largest moves are N by 0.52 Å and N by 0.52 Å.", "nearest_atoms_Å": ["Ga -0.83 -0.48 0.54", "Pt 0.83 0.48 -0.54", "N -2.15 -1.24 -0.47", "N -0.42 -0.24 2.34", "N 1.72 -1.35 -0.62", "N -0.31 2.16 -0.62", "Ga 1.36 2.75 0.21", "Ga 3.07 -0.20 0.21", "Ga 1.34 -1.14 -2.52", "Ga -0.31 1.73 -2.52"]}, "Bader_charges_and_volumes_in_HSE06": "Pt -0.27 e and 17.7 Å³; Ga +1.43 e and 10.5 Å³", "elastic_dipole_eV": {"HSE06": [32.1, 27.5, 25.3, -1.2, -2.1, 4.0], "DD-r²SCAN": [33.4, 28.7, 26.1, -1.3, -2.2, 4.1], "r²SCAN": [32.3, 27.4, 25.3, -1.2, -2.1, 4.2]}, "relaxation_volume_Å3": {"HSE06": 22.8, "DD-r²SCAN": 22.5, "r²SCAN": 23.1}, "slopes_of_the_formation_energy": {"meV_per_%_of_biaxial_strain": {"(0 0 1)": {"HSE06": -475, "DD-r²SCAN": -494, "r²SCAN": -478}}, "meV_per_%_of_strain_under_uniaxial_stress": {"[1 0 0], [1 1 0]": {"HSE06": -192, "DD-r²SCAN": -198, "r²SCAN": -194}, "[0 1 0]": {"HSE06": -101, "DD-r²SCAN": -103, "r²SCAN": -97}}}}], "levels": [{"transition": "(+2/+1)", "above_the_valence_band_eV": {"HSE06": 0.77, "DD-r²SCAN": 0.88, "r²SCAN": 0.25}, "growth_of_its_distance_from_the_valence_band_meV_per_GPa": {"HSE06": 1, "DD-r²SCAN": -3, "r²SCAN": -1}, "growth_of_its_distance_from_the_conduction_band_meV_per_GPa": {"HSE06": 38, "DD-r²SCAN": 41, "r²SCAN": 37}}, {"transition": "(+1/0)", "above_the_valence_band_eV": {"HSE06": 1.18, "DD-r²SCAN": 1.43, "r²SCAN": 0.74}, "growth_of_its_distance_from_the_valence_band_meV_per_GPa": {"HSE06": -1, "DD-r²SCAN": 2, "r²SCAN": -3}, "growth_of_its_distance_from_the_conduction_band_meV_per_GPa": {"HSE06": 40, "DD-r²SCAN": 35, "r²SCAN": 38}}], "agreement_of_the_methods": "Each of the defect's volumes and slopes has 3 methods. Of the 17 that aren't close to zero, they agree on every sign, and their range is a median 4% of the largest size.", "series_in_HSE06": {"hydrostatic_pressure": {"volume_change_%": [-1.5, 0.0, 1.5], "pressure_GPa": [3.09, 0.0, -2.88], "band_gap_eV": [3.341, 3.225, 3.11], "charge_+2": {"change_in_formation_energy_meV": [432, 0, -416], "the_same_at_the_conduction_band_meV": [664, 0, -646], "mean_distance_from_Pt_to_its_1_nearest_N_Å": [1.795, 1.798, 1.801]}, "charge_+1": {"change_in_formation_energy_meV": [422, 0, -420], "the_same_at_the_conduction_band_meV": [538, 0, -535], "mean_distance_from_Pt_to_its_2_nearest_N_Å": [1.986, 1.97, 1.974]}, "charge_0": {"change_in_formation_energy_meV": [432, 0, -417], "mean_distance_from_Pt_to_its_2_nearest_N_Å": [2.028, 2.033, 2.038]}, "(+2/+1)_above_the_valence_band_eV": [0.756, 0.765, 0.762], "(+1/0)_above_the_valence_band_eV": [1.191, 1.181, 1.184]}, "biaxial_strain_on_(0 0 1)": {"strain_%": [-2.0, -1.0, 0.0, 1.0, 2.0], "stress_GPa": [-9.77, -4.71, 0.0, 4.37, 8.4], "volume_change_per_unit_strain": 1.52, "band_gap_eV": [3.321, 3.282, 3.225, 3.094, 2.944], "rise_of_the_valence_top_beyond_its_mean_slope_meV": [15, 4, 0, 62, 137], "charge_+2": {"change_in_formation_energy_meV": [910, 447, 0, -313, -596], "the_same_at_the_conduction_band_meV": [1102, 561, 0, -575, -1158], "mean_distance_from_Pt_to_its_1_nearest_N_Å": [1.788, 1.793, 1.798, 1.803, 1.808]}, "charge_+1": {"change_in_formation_energy_meV": [933, 459, 0, -400, -776], "the_same_at_the_conduction_band_meV": [1029, 516, 0, -531, -1056], "mean_distance_from_Pt_to_its_2_nearest_N_Å": [1.978, 1.984, 1.97, 1.977, 1.983]}, "charge_0": {"change_in_formation_energy_meV": [979, 483, 0, -468, -920], "mean_distance_from_Pt_to_its_2_nearest_N_Å": [2.014, 2.023, 2.033, 2.043, 2.053]}, "(+2/+1)_above_the_valence_band_eV": [0.788, 0.777, 0.765, 0.678, 0.586], "(+1/0)_above_the_valence_band_eV": [1.228, 1.205, 1.181, 1.114, 1.037]}, "uniaxial_stress_along_[1 0 0]_unless_another_is_named": {"strain_%": [-1.0, 0.0, 1.0], "stress_GPa": [-3.15, 0.0, 3.02], "volume_change_per_unit_strain": 0.52, "band_gap_eV": [3.206, 3.225, 3.166], "rise_of_the_valence_top_beyond_its_mean_slope_meV": [39, 0, 36], "charge_+2": {"direction": ["[1 0 0]", null, "[1 1 0]"], "change_in_formation_energy_meV": [220, 0, -82], "the_same_at_the_conduction_band_meV": [182, 0, -200], "mean_distance_from_Pt_to_its_1_nearest_N_Å": [1.799, 1.798, 1.801]}, "charge_+1": {"direction": ["[1 1 0]", null, "[1 0 0]"], "change_in_formation_energy_meV": [154, 0, -156], "the_same_at_the_conduction_band_meV": [135, 0, -215], "mean_distance_from_Pt_to_its_2_nearest_N_Å": [1.96, 1.97, 1.968]}, "charge_0": {"direction": ["[0 1 0]", null, "[1 0 0]"], "change_in_formation_energy_meV": [102, 0, -196], "mean_distance_from_Pt_to_its_2_nearest_N_Å": [2.026, 2.033, 2.035]}, "(+2/+1)_above_the_valence_band_eV": [0.7, 0.765, 0.692], "(+1/0)_above_the_valence_band_eV": [1.129, 1.181, 1.14]}}, "run_times": ["HSE06 relaxation and search for lower states of the perfect supercell, in the DFT code (300 atoms): 44 s on one H100.", "HSE06 relaxation and search for lower states, in the DFT code, 3 runs (301 atoms): 1,366 to 2,256 s each on 32 vCPUs (AMD EPYC, Intel Xeon).", "HSE06 relaxations and searches for lower states under strain of the perfect supercell, in the DFT code, 5 runs (300 atoms): 83 to 145 s each on one H200.", "HSE06 relaxations and searches for lower states under strain, in the DFT code, 3 runs (301 atoms): 406 to 453 s each on one H100.", "DD-r²SCAN relaxation and search for lower states of the perfect supercell, in the DFT code (300 atoms): 58 s on one H200.", "DD-r²SCAN relaxation and search for lower states, in the DFT code, 3 runs (301 atoms): 76 to 101 s each on one H100.", "r²SCAN relaxation and search for lower states of the perfect supercell, in the DFT code (300 atoms): 103 s on 32 vCPUs (AMD EPYC).", "r²SCAN relaxation and search for lower states, in the DFT code, 3 runs (301 atoms): 142 to 316 s each on 32 vCPUs (AMD EPYC, Intel Xeon)."]}